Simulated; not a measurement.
{"title": "Ordered monolayers of R–SO₃H (R = phenyl) on bare Ta(110)", "method": "Plane-wave PAW DFT in VASP 6.6.1, at 0 K with no vibrations. rev-vdW-DF2 relaxed the structures, and r²SCAN+rVV10, optB88-vdW and BEEF-vdW are single points on those. The three vdW-DFs use VASP's recommended PAW datasets at 500 eV, and r²SCAN+rVV10 harder ones at 600 eV. The single points have real-space projectors, a dipole correction and on a metal a finer mesh of k-points than the relaxations. Smearing is Gaussian, of 0.15 eV on a metal and otherwise 0.03, and energies are extrapolated to none. At each density, rigid molecules with extended chains were packed from random starts, the learned potential PET-MAD-S with D3 relaxed and varied the best of those, and DFT relaxed the lowest few. The free molecule is the lowest of up to four conformers, with its chain extended. A further search started with a ring lying flat on the face, and kept only layers whose every molecule is bound to it.", "known_errors": "This kind of calculation missed our marks against measured monolayers, each of which was compared at its measured density, or else at the one with the lowest energy per molecule. For 33 layers the change of work function was off by 0.5 to 0.6 eV (69 to 87%, by the functional), mostly too negative, which is about as poor as guessing one value. Only 8 of those were measured from a clean face, and there rev-vdW-DF2 was off by 0.4 eV (56%). The tilts of 22 were off by 23° (109%), mostly too large. The thicknesses of 13 were off by 18%, and the densities of 18 by 19%, both mostly too small. The energies are unchecked. A second, harder search of 55 random layers found a packing over 0.1 eV lower for 3 of them, by up to 0.3 eV (16%). It moved their changes of work function, which depend strongly on the packing, by about 0.14 eV (12%) on average, and by up to 1.6 eV. Finer k-points moved 16 layers' energies by at most 0.02 eV (0.3% on average). The layer is a perfect crystal with at most three molecules in its cell, on a flat face. So small a cell can space the heads unevenly, which overstates a layer's crowding. A real layer has disordered chains, domains and pinholes, and may rebuild the face, as thiolates do on Cu, Ag and Au by binding adatoms. The search started from the stated form of the head, with acidic protons free to move, so another form may be lower. No barrier to forming the layer, or to its falling apart, was calculated. The energies leave out the entropy that a gas loses on binding, and any solvent, so they don't by themselves say which density forms. ", "face": {"name": "bare Ta(110)", "made": "The slab was cut from the bulk crystal, with 4 atomic layers. The lowest 2 are held at the bulk's places. It keeps the lattice constants of r²SCAN+rVV10, and was relaxed again in each layer's own cell."}, "molecule": {"formula": "C₆H₆O₃S", "smiles": "OS(=O)(=O)c1ccccc1", "R": "phenyl"}, "equation": "R–SO₃H → RSO₃* + ½ H₂", "notation": "* marks what is on the face, and a negative energy is downhill from the clean face and the gas. A tilt is from the face's normal, and the thickness runs from the clean face's highest atom to each molecule's highest, both other than H, and is averaged over the cell's molecules. The change of work function is that of the vacuum level over the face, against that under the slab.", "layers": [{"molecules_per_nm²": 5.21, "area_per_molecule_Å²": 19.2, "molecules_in_the_cell": 2, "k_points": "6×8", "energy_of_the_equation_per_molecule_eV": {"rev-vdW-DF2": -2.35, "r²SCAN+rVV10": -2.66, "optB88-vdW": -2.63, "BEEF-vdW": -1.77}, "energy_per_area_in_rev-vdW-DF2_eV_per_nm²": -12.3, "change_of_work_function_eV": {"rev-vdW-DF2": -2.82, "r²SCAN+rVV10": -3.11, "optB88-vdW": -2.79, "BEEF-vdW": -2.75}, "work_function_of_the_clean_slab_eV": {"rev-vdW-DF2": 5.01, "r²SCAN+rVV10": 5.02, "optB88-vdW": 4.99, "BEEF-vdW": 5.01}, "tilt_of_each_tail_degrees": [13, 11], "thickness_Å": 7.3, "each_molecule's_bonds_to_the_face_Å": ["O–Ta 2.13", "O–Ta 2.29, O–Ta 2.31, O–Ta 2.34, O–Ta 2.37, O–Ta 2.42"], "packings_relaxed_with_the_potential": 80, "DFT's_other_packings_above_it_eV_per_molecule": [0.09], "doubts": ["Some of these results are doubtful; see the notes after them."], "notes_on_the_results": {"doubts": ["Another packing fell 1.19 eV a molecule lower in rev-vdW-DF2, as its S–O bond parted, so this layer may not last."]}}, {"molecules_per_nm²": 4.35, "area_per_molecule_Å²": 23.0, "molecules_in_the_cell": 2, "k_points": "6×7", "energy_of_the_equation_per_molecule_eV": {"rev-vdW-DF2": -2.96, "r²SCAN+rVV10": -3.41, "optB88-vdW": -3.0, "BEEF-vdW": -2.05}, "energy_per_area_in_rev-vdW-DF2_eV_per_nm²": -12.8, "change_of_work_function_eV": {"rev-vdW-DF2": -0.3, "r²SCAN+rVV10": -0.41, "optB88-vdW": -0.22, "BEEF-vdW": -0.17}, "work_function_of_the_clean_slab_eV": {"rev-vdW-DF2": 5.02, "r²SCAN+rVV10": 5.01, "optB88-vdW": 5.0, "BEEF-vdW": 5.01}, "tilt_of_each_tail_degrees": [85, 60], "thickness_Å": 5.1, "each_molecule's_bonds_to_the_face_Å": ["O–Ta 2.17, O–Ta 2.17, C–Ta 2.19, O–Ta 2.19, C–Ta 2.24, C–Ta 2.33, C–Ta 2.34, C–Ta 2.38, C–Ta 2.40, C–Ta 2.49, C–Ta 2.52, C–Ta 2.54, C–Ta 2.55", "O–Ta 2.09"], "packings_relaxed_with_the_potential": 78, "DFT's_other_packings_above_it_eV_per_molecule": [0.06, 0.08, 0.12], "doubts": ["Some of these results are doubtful; see the notes after them."], "notes_on_the_results": {"doubts": ["A ring has leant over, and binds the metal through its own carbons, so its values are unlike an upright layer's, which in BEEF-vdW is often the lower."]}}, {"molecules_per_nm²": 3.72, "area_per_molecule_Å²": 26.8, "molecules_in_the_cell": 2, "k_points": "6×6", "energy_of_the_equation_per_molecule_eV": {"rev-vdW-DF2": -3.6, "r²SCAN+rVV10": -4.03, "optB88-vdW": -3.66, "BEEF-vdW": -2.8}, "energy_per_area_in_rev-vdW-DF2_eV_per_nm²": -13.4, "change_of_work_function_eV": {"rev-vdW-DF2": -0.09, "r²SCAN+rVV10": -0.2, "optB88-vdW": -0.03, "BEEF-vdW": 0.03}, "work_function_of_the_clean_slab_eV": {"rev-vdW-DF2": 5.02, "r²SCAN+rVV10": 5.02, "optB88-vdW": 5.0, "BEEF-vdW": 5.02}, "tilt_of_each_tail_degrees": [90, 68], "thickness_Å": 4.9, "each_molecule's_bonds_to_the_face_Å": ["O–Ta 2.16, C–Ta 2.19, O–Ta 2.19, C–Ta 2.22, O–Ta 2.32, C–Ta 2.32, C–Ta 2.41, C–Ta 2.41, C–Ta 2.42, C–Ta 2.43, C–Ta 2.45, C–Ta 2.51, C–Ta 2.52", "O–Ta 2.07"], "packings_relaxed_with_the_potential": 78, "DFT's_other_packings_above_it_eV_per_molecule": [0.74], "doubts": ["Some of these results are doubtful; see the notes after them."], "notes_on_the_results": {"doubts": ["A ring has leant over, and binds the metal through its own carbons, so its values are unlike an upright layer's, which in BEEF-vdW is often the lower."]}}], "between_the_densities": {"molecules_per_nm²_with_the_lowest_energy_per_molecule": {"rev-vdW-DF2": 3.72, "r²SCAN+rVV10": 3.72, "optB88-vdW": 3.72, "BEEF-vdW": 3.72}, "one_density_is_within_0.05_eV_of_the_lowest_in_every_method": true, "energy_of_each_added_molecule_eV": {"from 3.72 to 4.35 per nm²": {"rev-vdW-DF2": 0.9, "r²SCAN+rVV10": 0.3, "optB88-vdW": 0.9, "BEEF-vdW": 2.4}, "from 4.35 to 5.21 per nm²": {"rev-vdW-DF2": 0.7, "r²SCAN+rVV10": 1.1, "optB88-vdW": -0.8, "BEEF-vdW": -0.4}}, "note": "An added molecule's energy is a small difference between two layers, which magnifies their errors several times."}, "structure_of_one_layer": {"molecules_per_nm²": 3.72, "cell_Å": [[-0.0, 8.068, 0.0], [-6.656, 2.689, 0.0], [0.0, 0.0, 30.0]], "atoms_Å": ["Ta -2.85 4.03 1.00 held", "Ta -1.90 5.38 3.33 held", "Ta -0.94 6.73 5.67", "Ta -0.01 0.09 7.89", "Ta -3.80 6.72 1.00 held", "Ta -2.85 8.07 3.33 held", "Ta -1.90 1.38 5.66", "Ta -0.99 2.66 8.34", "Ta -4.75 9.41 1.00 held", "Ta -3.80 2.69 3.33 held", "Ta -2.85 4.04 5.62", "Ta -2.00 5.35 7.88", "Ta -5.70 4.03 1.00 held", "Ta -4.75 5.38 3.33 held", "Ta -3.81 6.72 5.66", "Ta -2.84 8.04 8.00", "Ta 0.00 4.03 1.00 held", "Ta -5.70 8.07 3.33 held", "Ta -4.76 9.41 5.66", "Ta -3.74 2.70 7.92", "Ta -0.95 6.72 1.00 held", "Ta 0.00 0.00 3.33 held", "Ta -5.70 4.02 5.61", "Ta -4.84 5.37 8.01", "Ta -1.90 1.34 1.00 held", "Ta -0.95 2.69 3.33 held", "Ta -0.01 4.02 5.65", "Ta -5.68 8.02 7.96", "O -6.22 9.56 9.61", "S -4.95 9.50 10.54", "O -4.04 10.58 10.05", "O -5.31 9.62 11.92", "C -4.30 7.98 9.94", "C -2.88 7.78 10.17", "C -2.38 6.45 9.89", "C -3.30 5.29 9.92", "C -4.69 5.51 10.22", "C -5.25 6.83 10.01", "H -2.36 8.42 10.89", "H -1.39 6.27 10.33", "H -2.90 4.37 10.34", "H -5.23 4.79 10.84", "H -6.21 7.00 10.50", "O -2.25 1.56 12.31", "S -1.25 2.55 11.97", "O 0.10 2.31 12.43", "O -1.20 2.73 10.40", "C -1.80 4.10 12.63", "C -0.88 5.12 12.85", "C -1.32 6.34 13.36", "C -2.67 6.52 13.66", "C -3.58 5.47 13.48", "C -3.16 4.25 12.96", "H 0.18 4.96 12.66", "H -0.61 7.15 13.51", "H -3.02 7.48 14.04", "H -4.64 5.60 13.73", "H -3.86 3.43 12.81"]}, "run_times": ["rev-vdW-DF2 relaxation of a molecule in VASP, with the learned potential PET-MAD-S choosing the steps (16 atoms): 421 s on 32 vCPUs (Intel Xeon).", "single points of a molecule in VASP, in rev-vdW-DF2, optB88-vdW, BEEF-vdW (16 atoms): 269 s on 32 vCPUs (AMD EPYC).", "single points of a molecule in VASP, in r²SCAN+rVV10 (16 atoms): 225 s on 32 vCPUs (AMD EPYC).", "rev-vdW-DF2 relaxation of a molecule in VASP, with the learned potential PET-MAD-S choosing the steps (2 atoms): 160 s on 8 vCPUs (AMD EPYC).", "single points of a molecule in VASP, in rev-vdW-DF2, optB88-vdW, BEEF-vdW (2 atoms): 206 s on 8 vCPUs (AMD EPYC).", "single points of a molecule in VASP, in r²SCAN+rVV10 (2 atoms): 183 s on 8 vCPUs (AMD EPYC).", "search over packings with the learned potential PET-MAD-S and D3, 6 runs (50 to 58 atoms): 180 to 331 s each on 32 vCPUs (AMD EPYC, Intel Xeon).", "rev-vdW-DF2 relaxation in VASP, with the learned potential PET-MAD-S choosing the steps, 14 runs (20 to 50 atoms): 563 to 4,419 s each on 16 vCPUs (AMD EPYC, Intel Xeon).", "single points in VASP, in rev-vdW-DF2, optB88-vdW, BEEF-vdW, 6 runs (20 to 50 atoms): 1,692 to 3,364 s each on 16 vCPUs (AMD EPYC).", "single points in VASP, in r²SCAN+rVV10, 6 runs (20 to 58 atoms): 2,899 to 4,776 s each on 32 vCPUs (AMD EPYC, Intel Xeon).", "single points in VASP, in rev-vdW-DF2, with spin (50 atoms): 506 s on 16 vCPUs (AMD EPYC).", "rev-vdW-DF2 relaxation in VASP, with the learned potential PET-MAD-S choosing the steps, 8 runs (54 to 58 atoms): 767 to 2,411 s each on 32 vCPUs (AMD EPYC, Intel Xeon).", "single points in VASP, in rev-vdW-DF2, optB88-vdW, BEEF-vdW, 4 runs (54 to 58 atoms): 1,553 to 3,571 s each on 32 vCPUs (AMD EPYC, Intel Xeon).", "single points in VASP, in rev-vdW-DF2, with spin, 2 runs (54 to 58 atoms): 624 to 893 s each on 32 vCPUs (AMD EPYC)."]}